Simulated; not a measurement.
{"material": "P6₃/mmc LaSeF(10-10) on Fd-3m ZnAl₂O₄(100)", "family": "junctions of semiconductors and insulators", "design": {"substrate": "ZnAl2O4", "film": "LaSeF", "fit": 1}, "method": "One abrupt interface between two stoichiometric slabs in vacuum, at 0 K, with the film strained to the substrate. Indices are on the axes of each space group's standard setting. Each crystal was relaxed beforehand in r²SCAN+rVV10 in VASP. The learned potential PET-MAD ranked its faces and endings, and with D3 chose the arrangement, and but for magnetic metals and some other magnets set the film's thinning and inner displacements and each slab's far face, which DFT holds as they are. r²SCAN+rVV10 in our DFT code (PAW, 480 eV, dipole correction) relaxed up to 6 Å on each side of the interface, and the same atoms of each slab alone, for up to three pairs of endings. The values are those of the pair with the highest work of separation less the cost of its two cuts, which is the potential's less what the bare slabs gain in DFT. A further search with PET-MAD and D3 then tried ZnAl₂O₄(100) ending in a chessboard of its tetrahedral cations, which needs a doubled cell. Its best pair of endings was relaxed in the same way, with its next if that was within 0.5 J/m², unless the potential put them over 1.5 J/m² behind the first search's best. They're ranked against single points of the first search's leading pair on that build. In that ranking the cuts' costs are from the bare slabs' DFT energies, with the potential's allowance for one face of a slab having relaxed more than the other. Any lead of under 0.4 J/m² then counts as a tie. Band edges are those of the unstrained bulk crystals in HSE06, plus any spin–orbit shift, lined up by the atoms' potentials in each slab's middle, and followed to the interface along any field there. The spin–orbit shifts of ZnAl₂O₄ and LaSeF are from r²SCAN in VASP.", "check_against_measurements": {"summary": "The valence offsets were compared with published measurements on 103 pairs, whatever face was measured, and the conduction offsets on 40, many of them derived from measured gaps. They were 0.91 and 0.93 eV off (root mean square). Half of the valence offsets were within 0.38 eV, but 19 missed by over 1 eV, and the worst by 3.9 eV. Sorted afterwards, those with a face that is said to be made neutral by a partly filled plane, or with a warning of a field, did no better than predicting no change, and those with a gap of over 6 eV were about 1.2 eV off. The work and the dipole are unchecked. About a fifth of the library was added after this comparison: most of its magnets, ordered alloys and semimetals, every crystal of over 24 atoms, and those with Pr, Nd or a noble gas.", "properties": {"valence offset": {"bar": "missed, with a mean error in a change of 0.92 eV, against a bar of 0.35 and 1.76 for predicting no change", "least_change_taken_as_resolved": "0.95 eV"}, "conduction offset": {"bar": "missed, with a mean error in a change of 0.70 eV, against a bar of 0.35 and 1.42 for predicting no change", "least_change_taken_as_resolved": "0.95 eV"}}}, "known_limit": "Our DFT code often warns that a k-mesh, which is shifted off Γ, lacks the crystal's symmetry. For 107 bulk crystals with that warning, the HSE06 gaps were within 0.1 eV of VASP's. Its effect on the slabs is untested.", "warnings": ["Nothing tests how far the two crystals would react in time, or whether this interface could be grown. Other faces, endings or oxygen contents can give very different values."], "caution": "Some of these results are doubtful; see the notes after them.", "substrate": {"formula": "ZnAl2O4", "space_group": "Fd-3m", "lattice_lengths_A": [8.061, 8.061, 8.061], "face": "(100)", "cells_in_the_ending": 2, "outer_planes_before_relaxing": "Zn, Al₄O₈ at 1.0 Å, Zn₂ at 2.0 Å, Al₄O₈ at 3.0 Å", "on_the_relaxed_bare_face": "each element's outermost atom lies at a depth of 0.0 Å for Zn, 0.4 Å for O and 0.6 Å for Al", "hse06_gap_eV": 6.04, "r2scan_rvv10_gap_without_spin_orbit_coupling_eV": 4.78, "spin_orbit_coupling_included": true, "bare_ionisation_energy_eV": null, "bare_electron_affinity_eV": null}, "film": {"formula": "LaSeF", "space_group": "P6_3/mmc", "lattice_lengths_A": [4.205, 4.205, 8.193], "face": "(10-10)", "cells_in_the_ending": 1, "outer_planes_before_relaxing": "F, La at 1.2 Å, Se₂ at 2.4 Å", "on_the_relaxed_bare_face": "each element's outermost atom lies at a depth of 0.0 Å for F, 1.3 Å for La and 2.4 Å for Se", "note": "The lattice lengths are the unstrained crystal's, and the bare levels the strained film's.", "hse06_gap_eV": 2.45, "r2scan_rvv10_gap_without_spin_orbit_coupling_eV": 2.08, "spin_orbit_coupling_included": true, "bare_ionisation_energy_eV": 5.52, "bare_electron_affinity_eV": 3.07}, "fit": "2 cells of LaSeF(10-10) on 2 of ZnAl₂O₄(100), with [1-210] along [001], in 65.0 Å² and 186 atoms; the film is strained by −1.6% and −4.2% in the plane and +2.9% along its normal", "values": {"valence_offset_eV": 1.25, "conduction_offset_eV": -2.34, "work_of_separation_J_per_m2": null, "shortest_distance_across_A": 1.83, "interface_dipole_eV": null, "alignment": "straddling (type I), with the lower conduction edge in LaSeF and the higher valence edge in LaSeF"}, "standard_errors": {"work_of_separation_J_per_m2": null, "valence_offset_eV": 0.58, "conduction_offset_eV": 0.58, "interface_dipole_eV": null}, "definitions": {"valence_offset_eV": "The film's valence edge less the substrate's.", "conduction_offset_eV": "The film's conduction edge less the substrate's.", "work_of_separation_J_per_m2": "The energy to part the interface into two relaxed slabs, with the film still strained.", "shortest_distance_across_A": "The shortest distance between an atom of the substrate and one of the film.", "interface_dipole_eV": "How far joining raises the film's levels against the substrate's, from where a common vacuum level puts them.", "standard_errors": "Rough allowances for tied endings, a field in a slab, charge in r²SCAN's bands or a semimetal's gap on the k-mesh. They aren't statistical, and leave out the method's own error."}, "search": ["ZnAl₂O₄(100) is made neutral by a partly filled outer plane, and ends, before relaxing and in 2 cells of its face, in Zn, Al₄O₈ at 1.0 Å, Zn₂ at 2.0 Å, Al₄O₈ at 3.0 Å", "LaSeF ends, before relaxing and in one cell of its face, in F, La at 1.2 Å, Se₂ at 2.4 Å"], "other_endings": null, "bonding": "shortest distance across 1.83 Å (F–Al, the film's atom first); contacts within 1.17 times their covalent radii and 0.7 Å of both atoms' shortest: F–Al 1.5 per nm² at 1.83 Å, Se–Zn 1.5 per nm² at 2.42 Å, La–O 3.1 per nm² at 2.57–2.64 Å", "structure": {"cell_A": [[5.7, 5.7, 0.0], [-5.7, 5.7, 0.0], [0.0, 0.0, 51.2]], "symbols": "Zn O O O O Al Al Al Al O O O O Zn Zn O O O O Al Al Al Al O O O O Zn Zn O O O O Al Al Al Al O O O O Zn Zn O O O O Al Al Al Al O O O O Zn Zn O O O O Al Al Al Al O O O O Zn Zn O O O O Al Al Al Al O O O O Zn Zn O O O O Al Al Al Al O O O O Zn Zn O O O O Al Al Al Al O O O O Zn Zn O O O O Al Al Al Al O O O O Zn F La Se Se La F La F Se Se La F La F Se Se La F La F Se Se La F La F Se Se La F F La Se Se La F La F Se Se La F La F Se Se La F La F Se Se La F La F Se Se La F", "substrate_atoms": 126, "positions_from_the_learned_potential_A": [[-0.01, 5.7, 6.63], [-2.79, 4.05, 7.01], [-2.79, 7.35, 7.01], [2.79, 4.05, 7.01], [2.78, 7.35, 7.01], [1.49, 2.76, 7.26], [-1.49, 2.75, 7.26], [1.49, 8.64, 7.26], [-1.49, 8.64, 7.26], [-0.0, 7.41, 7.07], [-0.0, 3.99, 7.06], [-0.0, 1.63, 7.27], [-0.0, 9.77, 7.27], [-2.9, 5.7, 7.97], [2.9, 5.7, 7.97], [-1.25, 2.87, 9.1], [1.25, 8.53, 9.1], [-1.25, 8.53, 9.1], [1.25, 2.87, 9.1], [-0.0, 4.26, 9.23], [-0.0, 1.39, 9.12], [-0.0, 10.01, 9.12], [-0.0, 7.14, 9.23], [-4.41, 5.7, 9.26], [-1.25, 5.7, 9.22], [1.25, 5.7, 9.22], [4.41, 5.7, 9.26], [2.85, 8.55, 10.19], [2.85, 2.85, 10.19], [-0.0, 6.95, 11.08], [0.0, 10.14, 11.05], [0.0, 1.26, 11.05], [-0.0, 4.45, 11.08], [4.28, 5.7, 11.16], [1.44, 5.7, 11.17], [-1.44, 5.7, 11.17], [-4.28, 5.7, 11.16], [-2.85, 4.44, 11.29], [2.85, 6.96, 11.29], [2.85, 4.44, 11.29], [-2.85, 6.96, 11.29], [0.0, 8.55, 12.18], [0.0, 2.85, 12.18], [1.59, 5.7, 13.07], [-1.59, 5.7, 13.07], [-4.11, 5.7, 13.07], [4.11, 5.7, 13.07], [2.85, 7.12, 13.19], [2.85, 4.28, 13.19], [-2.85, 7.12, 13.19], [-2.85, 4.28, 13.19], [-1.59, 8.55, 13.3], [1.59, 8.55, 13.3], [-1.59, 2.85, 13.3], [1.59, 2.85, 13.3], [0.0, 5.7, 14.19], [0.0, 0.0, 14.19], [-2.85, 4.11, 15.09], [-2.85, 7.29, 15.09], [2.85, 4.11, 15.09], [2.85, 7.29, 15.09], [1.42, 2.85, 15.2], [-1.42, 2.85, 15.2], [1.42, 8.55, 15.2], [-1.42, 8.55, 15.2], [0.0, 7.29, 15.32], [0.0, 4.11, 15.32], [0.0, 1.59, 15.32], [0.0, 9.81, 15.32], [-2.85, 5.7, 16.21], [2.85, 5.7, 16.21], [-1.26, 2.85, 17.1], [1.26, 8.55, 17.1], [-1.26, 8.55, 17.1], [1.26, 2.85, 17.1], [0.0, 4.28, 17.22], [0.0, 1.42, 17.22], [0.0, 9.98, 17.22], [-0.0, 7.12, 17.22], [-4.44, 5.7, 17.33], [-1.26, 5.7, 17.33], [1.26, 5.7, 17.33], [4.44, 5.7, 17.33], [-2.85, 2.85, 18.22], [2.85, 2.85, 18.22], [0.0, 6.96, 19.11], [-0.0, 10.14, 19.11], [-0.0, 1.26, 19.12], [0.01, 4.44, 19.11], [4.27, 5.7, 19.24], [1.43, 5.7, 19.24], [-1.42, 5.7, 19.23], [-4.28, 5.7, 19.23], [-2.86, 4.44, 19.32], [2.85, 6.96, 19.35], [2.85, 4.44, 19.35], [-2.85, 6.96, 19.33], [0.02, 8.55, 20.19], [0.02, 2.85, 20.2], [1.58, 5.69, 21.16], [-1.57, 5.69, 21.13], [-4.13, 5.7, 21.14], [4.12, 5.7, 21.16], [2.85, 7.11, 21.28], [2.85, 4.29, 21.28], [-2.85, 7.1, 21.22], [-2.85, 4.3, 21.21], [-1.59, 8.56, 21.27], [1.6, 8.58, 21.3], [-1.6, 2.86, 21.27], [1.6, 2.84, 21.34], [0.02, 5.68, 22.37], [-0.02, 11.35, 22.37], [-2.81, 4.14, 23.22], [-2.79, 7.23, 23.11], [2.89, 3.99, 23.27], [2.85, 7.39, 23.16], [1.38, 2.84, 23.17], [-1.39, 2.83, 23.08], [1.39, 8.5, 23.14], [-1.32, 8.53, 23.07], [-0.01, 7.31, 23.38], [-0.04, 4.03, 23.34], [-0.01, 1.6, 23.43], [0.05, 9.72, 23.39], [-2.54, 5.71, 24.25], [1.36, 8.36, 44.57], [-2.91, 4.08, 43.28], [-0.09, 9.82, 42.13], [2.82, 6.91, 42.13], [-0.06, 1.24, 40.92], [-2.9, 4.09, 40.87], [-1.48, 5.51, 39.59], [1.37, 2.66, 39.63], [-4.33, 5.51, 38.38], [-1.48, 2.66, 38.38], [4.22, 5.51, 37.18], [1.37, 8.36, 37.12], [-2.91, 4.09, 35.84], [-0.06, 1.24, 35.91], [-0.05, 9.79, 34.64], [2.79, 6.94, 34.64], [-0.06, 1.24, 33.43], [-2.9, 4.09, 33.37], [-1.48, 5.51, 32.1], [1.37, 2.66, 32.16], [-4.32, 5.5, 30.94], [-1.47, 2.66, 30.87], [4.29, 5.44, 29.66], [1.33, 8.36, 29.65], [-2.88, 4.03, 28.36], [0.19, 1.11, 28.42], [-2.6, 6.47, 26.53], [-0.01, 4.04, 27.26], [0.04, 1.16, 25.96], [1.52, 2.71, 25.0], [-1.49, 5.51, 44.57], [-0.06, 6.93, 43.28], [-2.94, 6.97, 42.13], [-0.03, 4.06, 42.13], [2.79, 4.09, 40.92], [-0.05, 6.94, 40.87], [1.37, 8.36, 39.59], [4.22, 5.51, 39.63], [-1.48, 8.36, 38.38], [1.37, 5.51, 38.38], [1.37, 2.66, 37.18], [-1.48, 5.51, 37.12], [-0.06, 6.94, 35.84], [2.79, 4.09, 35.91], [-2.9, 6.94, 34.64], [-0.06, 4.09, 34.64], [2.79, 4.09, 33.43], [-0.05, 6.94, 33.37], [1.37, 8.36, 32.1], [4.22, 5.51, 32.16], [-1.48, 8.36, 30.93], [1.38, 5.51, 30.86], [1.35, 2.71, 29.73], [-1.58, 5.62, 29.57], [-0.01, 6.9, 28.31], [2.92, 3.86, 28.35], [0.02, 9.67, 27.07], [2.85, 6.96, 27.3], [2.84, 4.36, 25.89], [4.19, 5.74, 24.84]], "relaxed_positions_A": [[-0.01, 5.7, 6.63], [-2.79, 4.05, 7.01], [-2.79, 7.35, 7.01], [2.79, 4.05, 7.01], [2.78, 7.35, 7.01], [1.49, 2.76, 7.26], [-1.49, 2.75, 7.26], [1.49, 8.64, 7.26], [-1.49, 8.64, 7.26], [-0.0, 7.41, 7.07], [-0.0, 3.99, 7.06], [-0.0, 1.63, 7.27], [-0.0, 9.77, 7.27], [-2.9, 5.7, 7.97], [2.9, 5.7, 7.97], [-1.25, 2.87, 9.1], [1.25, 8.53, 9.1], [-1.25, 8.53, 9.1], [1.25, 2.87, 9.1], [-0.0, 4.26, 9.23], [-0.0, 1.39, 9.12], [-0.0, 10.01, 9.12], [-0.0, 7.14, 9.23], [-4.41, 5.7, 9.26], [-1.25, 5.7, 9.22], [1.25, 5.7, 9.22], [4.41, 5.7, 9.26], [2.85, 8.55, 10.19], [2.85, 2.85, 10.19], [-0.0, 6.95, 11.08], [0.0, 10.14, 11.05], [0.0, 1.26, 11.05], [-0.0, 4.45, 11.08], [4.28, 5.7, 11.16], [1.44, 5.7, 11.17], [-1.44, 5.7, 11.17], [-4.28, 5.7, 11.16], [-2.85, 4.44, 11.29], [2.85, 6.96, 11.29], [2.85, 4.44, 11.29], [-2.85, 6.96, 11.29], [0.0, 8.55, 12.18], [0.0, 2.85, 12.18], [1.59, 5.7, 13.07], [-1.59, 5.7, 13.07], [-4.11, 5.7, 13.07], [4.11, 5.7, 13.07], [2.85, 7.12, 13.19], [2.85, 4.28, 13.19], [-2.85, 7.12, 13.19], [-2.85, 4.28, 13.19], [-1.59, 8.55, 13.3], [1.59, 8.55, 13.3], [-1.59, 2.85, 13.3], [1.59, 2.85, 13.3], [0.0, 5.7, 14.19], [0.0, 0.0, 14.19], [-2.85, 4.11, 15.09], [-2.85, 7.29, 15.09], [2.85, 4.11, 15.09], [2.85, 7.29, 15.09], [1.42, 2.85, 15.2], [-1.42, 2.85, 15.2], [1.42, 8.55, 15.2], [-1.42, 8.55, 15.2], [0.0, 7.29, 15.32], [0.0, 4.11, 15.32], [0.0, 1.59, 15.32], [0.0, 9.81, 15.32], [-2.85, 5.7, 16.21], [2.85, 5.7, 16.21], [-1.26, 2.85, 17.1], [1.26, 8.55, 17.1], [-1.26, 8.55, 17.1], [1.26, 2.85, 17.1], [0.0, 4.28, 17.22], [0.0, 1.42, 17.22], [0.0, 9.98, 17.22], [0.0, 7.12, 17.22], [-4.44, 5.7, 17.33], [-1.26, 5.7, 17.33], [1.26, 5.7, 17.33], [4.44, 5.7, 17.33], [-2.85, 2.85, 18.22], [2.85, 2.85, 18.22], [0.0, 6.96, 19.12], [-0.0, 10.14, 19.11], [-0.0, 1.26, 19.12], [0.0, 4.44, 19.11], [4.27, 5.7, 19.24], [1.43, 5.7, 19.24], [-1.42, 5.7, 19.23], [-4.28, 5.7, 19.23], [-2.86, 4.45, 19.33], [2.85, 6.96, 19.36], [2.85, 4.44, 19.36], [-2.86, 6.96, 19.34], [0.02, 8.55, 20.19], [0.02, 2.85, 20.21], [1.58, 5.69, 21.17], [-1.57, 5.69, 21.13], [-4.13, 5.7, 21.15], [4.12, 5.69, 21.17], [2.84, 7.1, 21.28], [2.85, 4.29, 21.29], [-2.85, 7.1, 21.22], [-2.86, 4.3, 21.22], [-1.59, 8.55, 21.28], [1.6, 8.57, 21.31], [-1.6, 2.86, 21.27], [1.6, 2.84, 21.35], [0.02, 5.68, 22.37], [-0.02, 11.35, 22.39], [-2.82, 4.14, 23.23], [-2.79, 7.23, 23.12], [2.89, 3.99, 23.28], [2.85, 7.39, 23.16], [1.38, 2.84, 23.18], [-1.39, 2.83, 23.08], [1.38, 8.49, 23.15], [-1.32, 8.52, 23.08], [-0.01, 7.3, 23.4], [-0.04, 4.03, 23.35], [-0.01, 1.6, 23.44], [0.05, 9.71, 23.38], [-2.51, 5.71, 24.25], [1.37, 8.36, 44.58], [-2.9, 4.08, 43.29], [-0.07, 9.82, 42.14], [2.84, 6.91, 42.14], [-0.05, 1.23, 40.93], [-2.89, 4.09, 40.88], [-1.47, 5.51, 39.6], [1.38, 2.65, 39.64], [-4.32, 5.51, 38.39], [-1.47, 2.66, 38.39], [4.23, 5.51, 37.19], [1.38, 8.36, 37.13], [-2.89, 4.08, 35.85], [-0.04, 1.23, 35.92], [-0.04, 9.78, 34.65], [2.81, 6.93, 34.65], [-0.04, 1.23, 33.44], [-2.89, 4.08, 33.38], [-1.47, 5.51, 32.11], [1.38, 2.66, 32.17], [-4.31, 5.51, 30.94], [-1.47, 2.65, 30.88], [4.29, 5.45, 29.65], [1.34, 8.37, 29.67], [-2.88, 4.05, 28.39], [0.19, 1.11, 28.42], [-2.59, 6.49, 26.53], [-0.01, 4.04, 27.27], [0.02, 1.18, 25.97], [1.51, 2.71, 25.0], [-1.48, 5.51, 44.58], [-0.05, 6.93, 43.29], [-2.92, 6.96, 42.14], [-0.01, 4.06, 42.14], [2.8, 4.08, 40.93], [-0.04, 6.94, 40.88], [1.38, 8.36, 39.6], [4.23, 5.5, 39.64], [-1.47, 8.36, 38.39], [1.38, 5.51, 38.39], [1.38, 2.66, 37.19], [-1.47, 5.51, 37.13], [-0.04, 6.93, 35.85], [2.81, 4.08, 35.92], [-2.89, 6.93, 34.65], [-0.04, 4.08, 34.65], [2.81, 4.08, 33.44], [-0.04, 6.93, 33.38], [1.38, 8.36, 32.11], [4.23, 5.51, 32.17], [-1.47, 8.36, 30.93], [1.39, 5.51, 30.87], [1.37, 2.7, 29.73], [-1.57, 5.62, 29.59], [-0.01, 6.91, 28.34], [2.92, 3.88, 28.36], [0.02, 9.69, 27.09], [2.85, 6.97, 27.3], [2.85, 4.34, 25.89], [4.19, 5.73, 24.84]], "largest_force_eV_per_A": 0.026}, "notes_on_the_results": {"warnings": ["ZnAl₂O₄'s bare levels, and so the dipole, are those of its partly filled plane, and may be far from a real surface's. So may the line-up, where the crystals hardly bond.", "Another arrangement ties with the reported one, so its values could have come first.", "The comparison with measurements was made on an earlier build than this pair's runs, and wasn't repeated on theirs."], "why_null": "Values of bare_ionisation_energy_eV, bare_electron_affinity_eV, work_of_separation_J_per_m2, interface_dipole_eV and other_endings that aren't known to be sound are left out."}, "run_times": ["structure search with the learned potential PET-MAD and D3 (186 atoms): 558 s on 16 vCPUs (AMD EPYC).", "r²SCAN+rVV10 potentials and edges of a bulk crystal in our DFT code, 2 runs (6 to 14 atoms): 6 to 7 s each on 16 vCPUs (AMD EPYC).", "HSE06 band edges of a bulk crystal in our DFT code, 2 runs (6 to 14 atoms): 9 to 10 s each on 16 vCPUs (AMD EPYC).", "r²SCAN+rVV10 relaxation of a slab in our DFT code, 5 runs (60 to 186 atoms): 61 to 1,476 s each on 16 vCPUs (AMD EPYC, Intel Xeon).", "r²SCAN+rVV10 single point of a slab in our DFT code, 5 runs (60 to 186 atoms): 72 to 375 s each on 16 vCPUs (AMD EPYC, Intel Xeon).", "structure search with the learned potential PET-MAD and D3 (186 atoms): 531 s on 16 vCPUs (Intel Xeon).", "r²SCAN+rVV10 single point of a slab in our DFT code, 2 runs (186 atoms): 273 to 277 s each on 32 vCPUs (Intel Xeon).", "r²SCAN+rVV10 single point of a slab in our DFT code, 2 runs (126 atoms): 138 to 236 s each on 16 vCPUs (Intel Xeon).", "r²SCAN+rVV10 single point of a slab in our DFT code, 2 runs (60 atoms): 125 to 132 s each on 8 vCPUs (AMD EPYC, Intel Xeon).", "potentials and band edges of a bulk crystal in our DFT code, in r²SCAN+rVV10, 2 runs (6 to 14 atoms): 4 to 11 s each on 16 vCPUs (AMD EPYC, Intel Xeon).", "r²SCAN+rVV10 relaxation of a slab in our DFT code, 2 runs (126 to 186 atoms): 59 to 174 s each on 16 vCPUs (AMD EPYC).", "r²SCAN+rVV10 relaxation of a slab in our DFT code (60 atoms): 163 s on 8 vCPUs (Intel Xeon).", "energies of bare slabs, with their faces cut and relaxed, in the learned potential PET-MAD with D3 (126 atoms): 114 s on 4 vCPUs (AMD EPYC).", "HSE06 band edges of ZnAl₂O₄, at listed points and over the zone, in our DFT code (14 atoms): 14 s on 16 vCPUs (Intel Xeon).", "HSE06 band edges of LaSeF, at listed points and over the zone, in our DFT code (6 atoms): 18 s on 16 vCPUs (Intel Xeon)."]}